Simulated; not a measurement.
{"film": "amorphous In–Ga oxide (In:Ga = 1:1)", "defect": "two H in an oxygen vacancy", "series": "Pairs of H in oxygen vacancies in amorphous In–Ga oxide (In:Ga = 1:1), from site to site", "method": "Plane-wave PAW DFT in our DFT code, at the one k-point (¼, ¼, ¼) and at the film's own fixed lattice. r²SCAN found the structures, with the middle of a smooth cutoff at 330 eV in the searches and then at 540 eV. HSE06, DD-PBE0 and HISS are single points at those structures, at 510 eV. DD-PBE0 has 1/ε∞ = 0.275 of exact exchange, by the film's calculated ε∞, and HISS is a double range-separated hybrid. An even number of electrons was relaxed without spin, and then tested for a lower magnetic state in r²SCAN, but in the hybrids only at saddles with a narrow gap. \"HSE06, relaxed\" is no single point, but has each structure converged again in HSE06. At each charge DFT relaxed starting structures about the site, and for a full shell that stayed there a learned potential proposed more. The lowest form at the site was taken, which needn't be the lowest in the cell. Where hops were searched, it then settled, step by step, into any lower minimum that it reaches with its electrons kept, either over less than 0.2 eV or, if that minimum is no hop away, by a way no higher than its lowest hop. Values are for the settled form unless they say otherwise. At charge 0 only forms with both H on metals were searched, and others may lie lower. At +2, which was searched less widely, the pair is H₂, or one H on metal with a hydroxyl near it. A hop moves an O or H by over 1.5 Å to another site, or changes what an H is bonded to. It keeps any trapped electrons at every minimum and saddle on its way, and in r²SCAN has a barrier back of at least 0.15 eV. Its barrier is r²SCAN's highest saddle over the start, with no zero-point energy or correction for images. Where it has several, those within 0.1 eV of that one were tested too, and some lower ones, as where its prefactor is large. Its rate adds the waiting time over any of them that lengthens the wait by a quarter or more in some method. An untested one may still be the slowest. A rate is along that one way, and counts no time in any minimum but the start. A hop's end may fall further. A single hop may be undone, so these aren't the activation energies of diffusion. Climbing-image nudged elastic bands (NEBs) ran towards the likeliest neighbouring minima. A saddle was sought at each hump, and any that converged was relaxed down both sides, until saddles, or NEBs with no hump, joined the two ends, or a few rounds had run. The lowest hops found are given, with each sort of end in turn. Rates are from harmonic transition-state theory with quantum modes and no thermal expansion, times Skodje and Truhlar's tunnelling factor for a parabolic barrier. A prefactor is one saddle's rate divided by exp(−barrier/kT), so it includes the zero-point energy, which the barrier leaves out. Every method's rate has r²SCAN's prefactor, in which any other mode within 15 cm⁻¹ of zero counts as 15. The modes are the whole cell's, at the lower cutoff. Structures and charges are r²SCAN's. In, Ga and Zn count as bonded to O within 2.65, 2.35 and 2.5 Å, and to H within 2.45, 2.2 and 2.25. A bond to O is broken or made if it passes that by 0.15 Å on both sides. Coordinates are in Å from the O, the vacant site, the H or the middle of two H.", "film's_making": "The film is modelled by 8 cubic, periodic and stoichiometric cells of 180 atoms, with no surface and no hydrogen of their own. A learned potential cooled each from a melt, at 10 K/ps from 1,900 to 700 K, at no pressure. r²SCAN relaxed the cells to zero pressure, though a cube keeps a shear stress of about 1 GPa, and aged them: it put a vacancy (neutral, and +2) or a proton at each O, or a hydride beside each metal atom, relaxed, undid that and relaxed again, and kept any form that was over 0.04 eV lower with no O–O or metal–metal bond. A wider search can still find lower ones. A sputtered or ALD film isn't made so, and its structure may differ.", "known_errors": "At 34 sites r²SCAN's search was repeated with twice the effort and another seed. Of their 50 lowest barriers, 37 stayed within 0.05 eV. The rest moved by a median of 24%, and three several-fold, mostly as the defect began in another form. At the full cutoff and with opposite finite differences, 12 hops' r²SCAN prefactors moved by 0.08 of a decade (root mean square; 20%), but the harmonic approximation itself wasn't tested. Converged again in cells eight times as large, in r²SCAN at the lower cutoff, 61 barriers moved by 0.10 eV (root mean square; 12% of their mean), and most where the defect rearranges the film widely. Nine more had saddles whose filled level lay over r²SCAN's conduction edge or within 0.3 eV of it, and at least four of those ionised. Even with their electrons kept at the defect, the nine fell by 25% on average (17% in HSE06 at those structures), and two by over 75%. At the same structures, 31 r²SCAN barriers differed in VASP by 0.05 eV (root mean square; 6%). Against the RPA at the same structures, 36 barriers of defects with H were on average 12% lower in r²SCAN, and 7 to 8% in HSE06 and DD-PBE0, while HISS's scattered by 12%. For 24 of bare vacancies, the root mean square difference was 5% in HSE06 and DD-PBE0, 10% in r²SCAN and 14% in HISS.", "lab_check": "We found no measured barrier or rate that is known to be this defect's, so these values are unchecked. Models of films' anneals and transistors' drift that were built on like calculations have missed their tests against measurements.", "cell": {"atoms": "In36 Ga36 O108", "side_Å": 13.26, "film's_density_g/cm³": 6.02}, "site": "cell 7, site 116 (Ga3), an O that was chosen at random, apart from its cell's others", "charges": [{"charge": "0", "start": {"vacant_O_site_in_the_perfect_film": {"its_metals_(and_how_many_O_each_has)": "Ga at 1.85 Å (4 O), Ga at 1.88 Å (4 O), Ga at 2.04 Å (5 O)", "Bader_charge_e": -1.33, "electron's_potential_energy_over_the_mean_at_O_eV": -0.17}, "hydrogen_is": "two H on metals", "hydrogen": [{"nearest_O_Å": 2.489, "its_metals": "Ga at 1.65 Å (3 O), Ga at 1.75 Å (4 O)", "other_H_Å": 2.283, "Bader_charge_e": -0.47}, {"nearest_O_Å": 2.53, "its_metals": "In at 1.85 Å (5 O), In at 2.12 Å (5 O)", "other_H_Å": 2.283, "Bader_charge_e": -0.47}]}, "search": "91 relaxations at neighbouring places, 35 NEBs and 44 saddles", "ionising": "It can give electrons to the conduction band, as it becomes one H on metal and a hydroxyl. In r²SCAN the lowest such way found has its top 1.30 eV over the start. That is only an upper bound, and has no rate, since the band lies well over its true edge at this k-point.", "hops": [{"hop": "from two H on metals to one H on metal and a hydroxyl", "saddles_on_the_way": 1, "H_moves_Å": [2.46, 0.16], "film's_change": {"furthest_move": "In by 0.76 Å", "move_over_0.5_Å": "1 In, 1 O and 1 Ga", "bonds_broken": "1 In–O and 1 Ga–O", "bonds_made": "1 In–O and 1 Ga–O"}, "saddle": {"its_unstable_mode_moves_most": "H", "hydrogen": [{"nearest_O_Å": 1.375, "next_O_Å": 2.59, "between_those_O_Å": 2.96, "nearest_O's_metals": "Ga at 1.80 Å (4 O), In at 2.09 Å (4 O)", "its_metals": "Ga at 1.79 Å (3 O), Ga at 2.00 Å (3 O)", "other_H_Å": 3.018, "Bader_charge_e": -0.07}, {"nearest_O_Å": 2.564, "its_metals": "In at 1.88 Å (4 O), In at 2.12 Å (5 O)", "other_H_Å": 3.018, "Bader_charge_e": -0.49}], "atoms_within_3.5_Å_of_the_moving_H_xyz": "H 0.00 0.00 0.00; O -1.18 0.68 0.17; Ga 0.62 -0.17 -1.67; Ga 1.09 -1.23 1.14; Ga -1.98 -0.66 1.06; O -0.59 -1.62 1.94; O 1.54 0.33 2.11; O 1.01 1.61 -1.91; O -0.77 -0.78 -2.72; H 0.35 -2.79 -1.08; Ga 1.80 2.05 1.34; O -2.30 -2.18 0.04; In -1.57 2.70 0.57; O 0.41 3.16 0.78; O 3.10 1.45 0.12; O 2.02 -0.98 -2.60", "imaginary_wavenumber_cm⁻¹": 1256}, "end": {"hydrogen_is": "one H on metal and a hydroxyl", "hydrogen": [{"nearest_O_Å": 0.968, "next_O_Å": 2.28, "between_those_O_Å": 3.2, "nearest_O's_metals": "Ga at 1.84 Å (4 O), In at 2.30 Å (6 O)", "other_H_Å": 4.22, "Bader_charge_e": 0.58}, {"nearest_O_Å": 2.492, "its_metals": "In at 1.88 Å (4 O), In at 2.08 Å (4 O)", "other_H_Å": 4.22, "Bader_charge_e": -0.48}], "trapped_electrons": {"of_the_highest_filled_level": "Ga with 3 O has 18% (and gains 0.64 e), Ga with 3 O has 18% (and gains 0.61 e)", "closest_of_those_metals": "Ga–Ga at 2.62 Å, against 3.32 in the perfect film"}}, "end_over_the_start_eV": {"r²SCAN": 0.28, "HSE06": 0.21, "DD-PBE0": 0.23, "HISS": 0.35, "HSE06, relaxed": 0.21}, "barrier_eV": {"r²SCAN": 1.29, "HSE06": 1.28, "DD-PBE0": 1.3, "HISS": 1.4, "HSE06, relaxed": 1.27}, "barrier's_range_across_methods": {"eV": 0.13, "percent_of_their_mean": 10}, "zero-point_change_eV": -0.06, "rates": {"100 °C": {"prefactor_THz": 300.0, "log10_of_the_rate_per_second": {"r²SCAN": -3.0, "HSE06": -2.8, "DD-PBE0": -3.0, "HISS": -4.5, "HSE06, relaxed": -2.7}, "range_in_decades": 1.7, "H's_rate_over_D's": 4.0}, "250 °C": {"prefactor_THz": 110.0, "log10_of_the_rate_per_second": {"r²SCAN": 1.6, "HSE06": 1.7, "DD-PBE0": 1.5, "HISS": 0.5, "HSE06, relaxed": 1.8}, "range_in_decades": 1.2, "H's_rate_over_D's": 2.3}, "400 °C": {"prefactor_THz": 73.0, "log10_of_the_rate_per_second": {"r²SCAN": 4.2, "HSE06": 4.3, "DD-PBE0": 4.2, "HISS": 3.4, "HSE06, relaxed": 4.3}, "range_in_decades": 1.0, "H's_rate_over_D's": 1.9}}}, {"hop": "from two H on metals to H₂", "saddles_on_the_way": 4, "H_moves_Å": [1.82, 0.8], "film's_change": {"furthest_move": "O by 1.13 Å", "move_over_0.5_Å": "4 O and 2 Ga", "bonds_broken": "1 In–O and 3 Ga–O", "bonds_made": "1 In–O and 1 Ga–O"}, "saddle": {"its_unstable_mode_moves_most": "H", "hydrogen": [{"nearest_O_Å": 2.588, "its_metals": "Ga at 1.98 Å (3 O), Ga at 2.01 Å (3 O)", "other_H_Å": 0.977, "Bader_charge_e": -0.13}, {"nearest_O_Å": 2.607, "its_metals": "In at 1.97 Å (4 O), In at 2.34 Å (5 O)", "other_H_Å": 0.977, "Bader_charge_e": -0.32}], "atoms_within_3.5_Å_of_the_moving_H_xyz": "H 0.00 0.00 0.00; H -0.28 -0.87 -0.34; Ga 0.65 0.56 1.78; Ga -0.41 1.88 -0.58; O -1.29 1.03 -1.99; In -1.65 -1.12 -1.73; O -1.06 0.18 2.53; O -2.77 -0.39 0.62; O 1.83 -1.49 -1.75; O 2.85 0.46 0.60; Ga 2.71 0.13 -1.27; O 1.41 -1.00 2.45; In 0.78 -2.95 -0.49; O -1.76 2.50 0.64; Ga -2.43 1.13 1.64; O -0.42 -2.98 1.48; In -2.13 -1.94 1.90; O 1.91 1.06 -2.72", "imaginary_wavenumber_cm⁻¹": 455}, "end": {"hydrogen_is": "H₂", "hydrogen": [{"nearest_O_Å": 2.239, "its_metals": "In at 2.34 Å (4 O)", "other_H_Å": 0.756, "Bader_charge_e": 0.0}, {"nearest_O_Å": 2.258, "its_metals": "In at 2.28 Å (4 O), In at 2.42 Å (5 O)", "other_H_Å": 0.756, "Bader_charge_e": -0.06}], "trapped_electrons": {"of_the_highest_filled_level": "Ga with 3 O has 22% (and gains 0.68 e), Ga with 3 O has 17% (and gains 0.54 e)", "closest_of_those_metals": "Ga–Ga at 2.63 Å, against 3.32 in the perfect film"}}, "end_over_the_start_eV": {"r²SCAN": 1.17, "HSE06": 1.16, "DD-PBE0": 1.19, "HISS": 1.29, "HSE06, relaxed": 1.16}, "barrier_eV": {"r²SCAN": 1.45, "HSE06": 1.56, "DD-PBE0": 1.61, "HISS": 1.83, "HSE06, relaxed": 1.55}, "barrier's_range_across_methods": {"eV": 0.37, "percent_of_their_mean": 23}, "zero-point_change_eV": -0.09, "rates": {"100 °C": {"prefactor_THz": 270.0, "log10_of_the_rate_per_second": {"r²SCAN": -5.2, "HSE06": -6.6, "DD-PBE0": -7.4, "HISS": -10.3, "HSE06, relaxed": -6.6}, "range_in_decades": 5.0, "H's_rate_over_D's": 1.7}, "250 °C": {"prefactor_THz": 160.0, "log10_of_the_rate_per_second": {"r²SCAN": 0.2, "HSE06": -0.8, "DD-PBE0": -1.3, "HISS": -3.4, "HSE06, relaxed": -0.8}, "range_in_decades": 3.6, "H's_rate_over_D's": 1.5}, "400 °C": {"prefactor_THz": 120.0, "log10_of_the_rate_per_second": {"r²SCAN": 3.2, "HSE06": 2.4, "DD-PBE0": 2.0, "HISS": 0.4, "HSE06, relaxed": 2.5}, "range_in_decades": 2.8, "H's_rate_over_D's": 1.4}}}, {"hop": "H moves among the metals", "saddles_on_the_way": 3, "H_moves_Å": [0.46, 4.29], "film's_change": {"furthest_move": "O by 1.18 Å", "move_over_0.5_Å": "6 O, 3 In and 1 Ga", "bonds_broken": "4 In–O and 1 Ga–O", "bonds_made": "5 In–O and 1 Ga–O"}, "saddle": {"its_unstable_mode_moves_most": "H", "hydrogen": [{"nearest_O_Å": 2.389, "its_metals": "Ga at 1.58 Å (3 O)", "other_H_Å": 3.816, "Bader_charge_e": -0.45}, {"nearest_O_Å": 2.073, "its_metals": "In at 1.71 Å (4 O)", "other_H_Å": 3.816, "Bader_charge_e": -0.27}], "atoms_within_3.5_Å_of_the_moving_H_xyz": "H 0.00 0.00 0.00; In -0.49 -0.50 1.56; O 1.10 1.71 -0.37; O -1.97 1.13 -1.53; O -0.37 -2.61 0.94; O -2.61 -0.51 0.93; In -0.50 2.58 -1.33; O 1.21 -0.22 2.82; In -3.02 1.40 0.25; Ga -2.10 -0.34 -2.57; O 1.67 0.51 -2.86; In 2.90 1.28 -1.33; O -1.94 -2.10 -1.95", "imaginary_wavenumber_cm⁻¹": 115}, "end": {"hydrogen_is": "two H on metals", "hydrogen": [{"nearest_O_Å": 2.467, "its_metals": "Ga at 1.63 Å (3 O), Ga at 1.88 Å (4 O)", "other_H_Å": 5.586, "Bader_charge_e": -0.48}, {"nearest_O_Å": 2.566, "its_metals": "In at 1.80 Å (4 O)", "other_H_Å": 5.586, "Bader_charge_e": -0.44}]}, "end_over_the_start_eV": {"r²SCAN": 0.88, "HSE06": 0.96, "DD-PBE0": 0.99, "HISS": 1.14, "HSE06, relaxed": 0.96}, "barrier_eV": {"r²SCAN": 1.63, "HSE06": 1.64, "DD-PBE0": 1.66, "HISS": 1.73, "HSE06, relaxed": 1.66}, "barrier's_range_across_methods": {"eV": 0.1, "percent_of_their_mean": 6}, "zero-point_change_eV": -0.02, "rates": {"100 °C": {"prefactor_THz": 1.8, "log10_of_the_rate_per_second": {"r²SCAN": -9.7, "HSE06": -9.9, "DD-PBE0": -10.1, "HISS": -11.1, "HSE06, relaxed": -10.1}, "range_in_decades": 1.4, "H's_rate_over_D's": 1.2}, "250 °C": {"prefactor_THz": 1.8, "log10_of_the_rate_per_second": {"r²SCAN": -3.4, "HSE06": -3.6, "DD-PBE0": -3.7, "HISS": -4.4, "HSE06, relaxed": -3.7}, "range_in_decades": 1.0, "H's_rate_over_D's": 1.1}, "400 °C": {"prefactor_THz": 1.8, "log10_of_the_rate_per_second": {"r²SCAN": 0.1, "HSE06": 0.0, "DD-PBE0": -0.1, "HISS": -0.7, "HSE06, relaxed": -0.2}, "range_in_decades": 0.8, "H's_rate_over_D's": 1.1}}}]}], "note_on_the_runs": "A run of rough relaxations has up to four, with the time of all and the steps of the longest.", "run_times": ["rough r²SCAN relaxations of a search, in our DFT code, 24 runs (181 atoms): 318 to 761 s each on 8 vCPUs (AMD EPYC, Intel Xeon).", "rough r²SCAN bands, with their saddles and descents, in our DFT code, 35 runs (181 atoms): 146 to 3,956 s each on 8 vCPUs (AMD EPYC).", "r²SCAN saddle search and single point, in our DFT code, 4 runs (181 atoms): 334 to 389 s each on 8 vCPUs (AMD EPYC).", "single points in HSE06, DD-PBE0, HISS, with the search for lower states, in our DFT code, 6 runs (181 atoms): 39 to 60 s each on one H200.", "HSE06 saddle search and single point, in our DFT code, 3 runs (181 atoms): 35 to 39 s each on one H200.", "r²SCAN relaxation and single point, in our DFT code, 3 runs (181 atoms): 243 to 333 s each on 8 vCPUs (AMD EPYC).", "HSE06 relaxation and single point, in our DFT code, 3 runs (181 atoms): 23 to 29 s each on one H200.", "the whole cell's rough r²SCAN force constants, by finite differences, in our DFT code, 4 runs (181 atoms): 183 to 221 s each on one H200."]}